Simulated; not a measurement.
{"property": "how strain changes a point defect's energies", "host": "zinc-blende ZnTe", "formula": "ZnTe", "defect": "Al on a site of Zn", "symbol": "Al_Zn", "method": "Plane-wave PAW DFT, in a supercell of 256 sites with one k-point away from Γ, Gaussian smearing of 0.01 eV and no symmetry, at 0 K and without vibrations, dispersion or spin–orbit coupling. Each charge starts from its own lowest site, structure and spin, which a search of many sites, rebonded shapes and random moves had found in r²SCAN and HSE06, without strain and with an older build. HSE06 relaxed the atoms to 0.005 eV/Å without strain, and to 0.01 at each strain of the series. DD-r²SCAN and r²SCAN each moved the atoms again, without strain. Each method has its own lattice and elastic constants, and its cutoff's middle is 390 eV in HSE06, 450 eV in DD-r²SCAN and 450 eV in r²SCAN. DD-r²SCAN is a dielectric-dependent global hybrid on r²SCAN, whose 12.7% of exact exchange is the inverse of r²SCAN's optical permittivity. G₀W₀ gives only the slope of the host's gap, on r²SCAN's orbitals and lattice and among 6×6×6 k-points. Each relaxed cell was searched for lower electronic states. A strained one starts from the unstrained structure and magnetic order, so another form may come lower under strain. Dipoles come from the stress less the perfect supercell's, averaged over the defect's own symmetry. Charged formation energies have Kumagai and Oba's correction, with r²SCAN's static permittivity and its slope in the strain. Their dipoles take the band edge's own slope, in place of the program's estimated offset.", "known_error": "Against measurements, and as a share of their mean size, HSE06 missed the volumes of 12 dopants in Si, Ge, GaAs and diamond by 20% on average, the pressure shifts of 16 levels in Si, Ge, GaAs and InP by 19%, and the traceless dipoles of 6 defects in Si and diamond by 26%, with every clear sign right. Most of those levels' shifts are largely the band's own. No other host was checked, and so no oxide or nitride.", "definitions": "Strain and stress are positive in tension. The conventional cell's a lies along x and its b in the plane of x and y, and tensors are listed as xx, yy, zz, yz, xz and xy. The elastic dipole is minus the formation energy's slope in the strain, with the atoms' chemical potentials fixed. The relaxation volume is that energy's slope in the pressure, where 1 Å³ is 6.24 meV/GPa. It's the crystal's change of volume at a fixed number of sites. An atom's listed neighbours are only its nearest, and may leave out bonds that are over about a tenth longer. A charged defect's values depend on where its electrons go, and have the Fermi level tied to the valence band's top unless they name the conduction band. Where a strain splits either edge, dipoles and slopes take its mean, while the series takes the highest valence state and the lowest conduction one. Under biaxial strain the crystal is a film on the named plane with a free face, and under uniaxial stress a bar along the named direction with free sides, both by linear elasticity.", "notes": [], "host_crystal": {"space_group": "F-43m", "a_b_c_Å": {"HSE06": [6.146, 6.146, 6.146], "DD-r²SCAN": [6.111, 6.111, 6.111], "r²SCAN": [6.114, 6.114, 6.114]}, "volume_per_atom_Å3": {"HSE06": 29.02, "DD-r²SCAN": 28.53, "r²SCAN": 28.57}, "bulk_modulus_GPa": {"HSE06": 48, "DD-r²SCAN": 51, "r²SCAN": 50}, "elastic_constants_in_HSE06_GPa": {"C11": 69, "C12": 37, "C44": 32}, "band_gap_eV": {"HSE06": 2.16, "DD-r²SCAN": 2.5, "r²SCAN": 1.8}, "gap_under_pressure_meV_per_GPa": {"HSE06": 109.3, "DD-r²SCAN": 105.4, "r²SCAN": 101.0, "G₀W₀": 112.7}, "dipole_to_add_per_unit_charge_for_the_conduction_band_in_HSE06_eV": [5.2, 5.2, 5.2, 0.0, 0.0, 0.0]}, "states": [{"charge": 1, "net_spin_μB": 0, "structure_in_HSE06": {"point_group_within_0.04_Å": "-43m", "in_words": "One Al has 4 Te at 2.64 Å, and lies on a site of Zn, which in the perfect crystal has 4 neighbours at a mean 2.66 Å.", "nearest_atoms_Å": ["Al 0.00 0.00 0.00", "Te -1.53 -1.53 -1.53", "Te 1.53 1.53 -1.53", "Te 1.53 -1.53 1.53", "Te -1.53 1.53 1.53"]}, "Bader_charges_and_volumes_in_HSE06": "Al +2.00 e and 8.6 Å³; the perfect host's Te -0.64 e and 41.0 Å³; the perfect host's Zn +0.64 e and 17.0 Å³", "elastic_dipole_eV": {"HSE06": [1.8, 1.8, 1.8, 0.0, 0.0, 0.0], "DD-r²SCAN": [2.1, 2.1, 2.1, 0.0, 0.0, 0.0], "r²SCAN": [2.3, 2.3, 2.3, 0.0, 0.0, 0.0]}, "relaxation_volume_Å3": {"HSE06": 6.0, "DD-r²SCAN": 6.7, "r²SCAN": 7.3}, "relaxation_volume_with_the_Fermi_level_at_the_conduction_band_Å3": {"HSE06": 23.5, "DD-r²SCAN": 23.6, "r²SCAN": 23.4}, "slopes_of_the_formation_energy": {"meV_per_%_of_biaxial_strain": {"(0 0 1)": {"HSE06": -16, "DD-r²SCAN": -19, "r²SCAN": -21}}, "meV_per_%_of_strain_under_uniaxial_stress": {"[1 1 0]": {"HSE06": -8, "DD-r²SCAN": -10, "r²SCAN": -10}}}}], "agreement_of_the_methods": "Each of the defect's volumes and slopes has 3 methods. Of the 4 that aren't close to zero, they agree on every sign, and their range is a median 19% of the largest size.", "series_in_HSE06": {"hydrostatic_pressure": {"volume_change_%": [-1.5, 0.0, 1.5], "pressure_GPa": [0.74, 0.0, -0.69], "band_gap_eV": [2.234, 2.156, 2.078], "charge_+1": {"change_in_formation_energy_meV": [28, 0, -26], "the_same_at_the_conduction_band_meV": [106, 0, -104], "mean_distance_from_Al_to_its_4_nearest_Te_Å": [2.633, 2.643, 2.654]}}, "biaxial_strain_on_(0 0 1)": {"strain_%": [-2.0, -1.0, 0.0, 1.0, 2.0], "stress_GPa": [-1.41, -0.68, 0.0, 0.64, 1.24], "volume_change_per_unit_strain": 0.93, "band_gap_eV": [2.187, 2.174, 2.156, 2.055, 1.957], "rise_of_the_valence_top_beyond_its_mean_slope_meV": [60, 29, 0, 51, 98], "what_spin–orbit_coupling_would_add_to_that_rise_meV": [3, 2, 0, -24, -44], "charge_+1": {"change_in_formation_energy_meV": [94, 45, 0, 35, 65], "the_same_at_the_conduction_band_meV": [125, 64, 0, -66, -133], "mean_distance_from_Al_to_its_4_nearest_Te_Å": [2.631, 2.637, 2.643, 2.65, 2.656]}}, "uniaxial_stress_along_[1 1 0]": {"strain_%": [-1.0, 0.0, 1.0], "stress_GPa": [-0.66, 0.0, 0.64], "volume_change_per_unit_strain": 0.46, "band_gap_eV": [2.129, 2.156, 2.106], "rise_of_the_valence_top_beyond_its_mean_slope_meV": [48, 0, 25], "what_spin–orbit_coupling_would_add_to_that_rise_meV": [-22, 0, -2], "charge_+1": {"change_in_formation_energy_meV": [56, 0, 17], "the_same_at_the_conduction_band_meV": [30, 0, -33], "mean_distance_from_Al_to_its_4_nearest_Te_Å": [2.64, 2.643, 2.647]}}}, "run_times": ["HSE06 relaxation and search for lower states of the perfect supercell, in the DFT code (256 atoms): 110 s on one H100.", "HSE06 relaxation and search for lower states, in the DFT code (256 atoms): 117 s on one H100.", "HSE06 relaxations and searches for lower states under strain of the perfect supercell, in the DFT code, 3 runs (256 atoms): 215 to 430 s each on one H100.", "HSE06 relaxations and searches for lower states under strain, in the DFT code (256 atoms): 837 s on one H100.", "DD-r²SCAN relaxation and search for lower states of the perfect supercell, in the DFT code (256 atoms): 155 s on one H100.", "DD-r²SCAN relaxation and search for lower states, in the DFT code (256 atoms): 163 s on one H100.", "r²SCAN relaxation and search for lower states of the perfect supercell, in the DFT code (256 atoms): 494 s on 32 vCPUs (AMD EPYC).", "r²SCAN relaxation and search for lower states, in the DFT code (256 atoms): 722 s on 32 vCPUs (AMD EPYC 9755)."]}